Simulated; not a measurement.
{"material": "amorphous As₂₅Se₇₅", "family": "chalcogenide glasses", "design": {"Ge": 0, "As": 25, "Sb": 0, "Si": 0, "Ga": 0, "chalcogens": {"Se": 100}}, "nominal_atomic_percent": {"As": 25, "Se": 75.0}, "method": "One small cell of this glass, which a learned potential quenched from the melt. r²SCAN-D3 in the DFT code relaxed the atoms without spin, in a cell whose volume the potential had set, and HSE06 was run on the result. A gap lies between a cell's highest filled and lowest empty levels at Γ. The gap without tail states leaves about four orbitals per hundred atoms out of each band. The formation energy is from the elements' crystals, with no correction. The quench is many orders of magnitude faster than any real melt's, and the glass has no hydrogen or pores, so a deposited film may be denser or lighter. This composition may crystallise or unmix when it is really melted. In tests r²SCAN-D3 lowered the potential's resting cells by 20 to 75 meV/atom, so the potential's structures are approximate.", "check_against_measurements": "None of these values has been checked against measurements.", "atoms_in_the_cell": {"As": 20, "Se": 60}, "shows_crystalline_order": false, "formation_energy_ev_per_atom": 0.027, "r2scan_gap_ev": 0.372, "r2scan_gap_without_tail_states_ev": 1.364, "hse06_gap_ev": 0.651, "hse06_gap_without_tail_states_ev": 1.838, "relaxation": {"converged": true, "steps": 27, "energy_change_ev": -3.761, "largest_force_left_ev_per_angstrom": 0.059}, "structure_from_the_learned_potential": {"cubic_cell_side_angstrom": 13.508, "positions_angstrom": {"As": [[13.448, 2.139, 13.158], [2.849, 5.923, 2.823], [8.89, 5.709, 5.926], [10.217, 13.39, 1.981], [3.672, 7.018, 9.967], [5.383, 11.848, 8.69], [1.096, 12.994, 1.644], [7.185, 1.341, 0.536], [3.069, 0.878, 9.608], [0.671, 10.019, 3.507], [11.065, 9.575, 4.729], [5.554, 4.324, 6.323], [0.039, 6.676, 0.414], [4.423, 12.377, 12.335], [7.478, 4.541, 13.386], [10.093, 8.265, 12.427], [11.854, 12.165, 9.471], [1.877, 4.324, 5.959], [6.649, 9.445, 11.798], [7.354, 6.522, 10.292]], "Se": [[12.039, 11.691, 13.039], [10.11, 5.756, 8.032], [1.225, 5.419, 12.171], [10.037, 5.841, 2.419], [7.784, 4.595, 8.93], [3.095, 9.195, 10.93], [9.837, 1.508, 8.581], [0.193, 6.495, 9.103], [2.002, 7.711, 1.399], [8.22, 2.55, 12.197], [13.507, 12.492, 7.722], [5.838, 3.262, 1.128], [9.548, 9.596, 10.422], [1.026, 12.382, 3.972], [9.8, 6.072, 11.667], [12.213, 6.672, 7.248], [11.088, 2.563, 10.305], [1.837, 3.622, 0.048], [2.788, 3.245, 9.007], [0.847, 5.496, 4.075], [10.841, 6.282, 4.619], [12.351, 2.66, 6.934], [5.063, 10.5, 6.714], [10.237, 13.232, 13.051], [5.858, 5.425, 11.845], [4.606, 0.427, 7.802], [1.735, 11.177, 8.592], [3.079, 0.906, 1.625], [8.8, 1.805, 2.279], [7.549, 8.067, 5.814], [7.523, 8.064, 3.49], [11.617, 4.124, 2.069], [4.471, 9.01, 12.845], [11.961, 10.036, 2.524], [2.184, 7.206, 8.049], [8.251, 0.247, 9.78], [13.177, 2.723, 9.165], [8.546, 11.669, 2.411], [7.713, 12.149, 8.123], [0.737, 2.215, 5.633], [4.617, 12.688, 1.258], [9.126, 3.195, 5.542], [11.58, 3.688, 13.266], [3.832, 3.303, 4.996], [4.587, 1.143, 11.481], [12.89, 8.453, 12.54], [10.676, 11.869, 5.499], [2.727, 10.521, 6.507], [5.265, 8.503, 2.849], [6.778, 11.838, 12.167], [6.976, 2.399, 5.871], [7.93, 8.691, 0.174], [13.289, 9.303, 5.627], [13.501, 12.156, 11.231], [5.643, 7.651, 8.786], [3.951, 7.396, 4.434], [13.207, 1.434, 1.919], [5.11, 3.816, 8.714], [8.453, 11.986, 4.736], [11.597, 9.769, 9.255]]}}, "structure_relaxed_by_dft": {"cubic_cell_side_angstrom": 13.508, "positions_angstrom": {"As": [[0.578, 2.166, 13.328], [2.771, 6.992, 2.624], [8.693, 5.299, 5.26], [10.081, 13.312, 2.063], [3.67, 6.826, 10.069], [5.352, 11.674, 8.676], [1.399, 12.668, 2.088], [7.182, 1.778, 0.139], [3.382, 0.716, 9.739], [0.297, 9.851, 4.109], [10.674, 9.705, 5.376], [5.562, 4.409, 6.129], [0.065, 6.54, 0.228], [4.229, 12.506, 12.659], [8.137, 4.945, 12.868], [10.641, 7.702, 12.3], [12.201, 12.174, 10.009], [1.941, 4.926, 5.775], [6.477, 9.355, 12.248], [7.345, 6.824, 9.827]], "Se": [[12.08, 11.151, 13.408], [9.496, 5.779, 7.488], [1.897, 5.35, 12.688], [10.469, 5.702, 2.093], [7.69, 4.758, 8.608], [2.981, 8.852, 11.27], [8.917, 1.139, 8.278], [13.371, 6.105, 9.102], [1.294, 8.371, 1.289], [8.453, 2.815, 11.834], [0.385, 12.618, 8.393], [6.296, 3.832, 0.892], [9.877, 9.449, 10.733], [0.567, 12.274, 4.31], [10.099, 5.747, 11.085], [12.671, 5.797, 6.948], [10.592, 2.396, 9.268], [2.139, 3.732, 0.843], [2.714, 2.871, 8.867], [1.054, 6.588, 4.265], [10.823, 6.074, 4.372], [12.295, 3.245, 6.125], [4.658, 11.186, 6.417], [10.158, 12.493, 13.295], [6.197, 5.77, 11.642], [5.383, 0.559, 8.434], [1.962, 10.893, 8.998], [3.233, 0.669, 2.44], [8.811, 1.802, 1.954], [7.703, 8.44, 5.447], [7.265, 7.877, 3.33], [11.927, 3.815, 2.196], [4.305, 8.781, 13.2], [11.6, 9.543, 3.147], [1.88, 7.175, 8.416], [8.722, 12.716, 9.718], [12.642, 2.031, 8.172], [8.415, 11.63, 2.647], [7.717, 11.299, 8.2], [0.812, 2.859, 5.051], [4.904, 12.873, 1.438], [8.821, 2.86, 5.521], [12.006, 3.377, 13.374], [3.817, 4.166, 4.466], [4.263, 1.301, 11.924], [13.037, 7.94, 11.848], [10.403, 12.078, 5.725], [2.761, 9.894, 7.058], [5.558, 9.372, 2.558], [6.538, 11.821, 12.389], [6.543, 2.499, 5.046], [7.907, 8.755, 0.465], [12.88, 9.622, 6.348], [0.167, 12.112, 11.957], [5.362, 7.834, 8.718], [3.72, 8.824, 3.903], [13.306, 0.921, 1.732], [4.754, 3.961, 8.467], [8.21, 12.236, 4.9], [11.726, 9.87, 9.371]]}}, "run_times": ["a learned potential's quench at 0.5 K/ps in LAMMPS, 4 melts to a run, 4 runs (400 atoms): 5,853 to 6,285 s each on 4 vCPUs (AMD EPYC).", "a learned potential's quench of 6 small cells in LAMMPS (80 atoms): 304 s on 4 vCPUs (AMD EPYC).", "r²SCAN-D3 relaxation, 6 runs (80 atoms): 228 to 1,206 s each on 16 vCPUs (AMD EPYC, Intel Xeon).", "r²SCAN-D3 single point, 6 runs (80 atoms): 14 to 18 s each on 16 vCPUs (AMD EPYC, Intel Xeon).", "HSE06 single point, 6 runs (80 atoms): 32 to 50 s each on 16 vCPUs (AMD EPYC)."]}